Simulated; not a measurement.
{"formula": "Ra2AgBr6", "space_group": "P2_1/c", "property": "orbital make-up of the electronic states", "method": {"name": "r²SCAN+rVV10, with Löwdin's projections of the states", "program": "our DFT code", "known_error": "In our tests on 61 crystals, our DFT code and VASP agreed within 0.05 eV on a centre and 1 point on a share nine times in ten, but another choice of orbitals often changes a share by 10 to 60% of itself, and typically moves a centre by 0.1 eV, or by 0.3 for an early metal's d and 0.7 for a metal's p."}, "notes": ["Our DFT code projects the states on free atoms' orbitals, made orthogonal by Löwdin's method, and our own script averages over energy, so counts and shares are approximate.", "A shell's centre is the mean energy of the middle 80% of its filled states, over all its element's atoms, and its marks are the means around their 10% and 90% points. Its count includes its share of the bonds, so a formally empty shell has one too.", "Energies are from the valence-band top, and states are counted down to −12 eV, or −17 for Br 4p. A shell may have gaps between its marks, so its centre is a mean and needn't be a level. Weight in a distant band can pull a mark far out, and the centre too.", "The shares of the highest filled and the lowest empty state are means over any states that are degenerate with them. Those within 0.3 eV can differ, since a flatter band nearby can outweigh that state.", "The rest of the states lies in shells that aren't named, such as most elements' outer s, or in no orbital, as between the atoms. Most metals' empty p shells aren't projected on, so their neighbours' counts and shares take in part of that weight.", "The empty d shell of Ra is projected on for the shares, and not for the counts.", "The d shell of Ra is wide enough to take in part of the neighbours' states, so its weight in the filled states can be too high.", "These states are calculated without spin–orbit coupling, which would split Br 4p.", "The remaining notes are on the crystal's structure and ground state.", "Nearly all the compounds of Ra from which the hull is built are copies of like elements' compounds, so a missing competing phase is likelier than usual.", "Without a U, the gap in r²SCAN+rVV10 of a compound with moments on an open d shell can be several times too narrow.", "r²SCAN+rVV10 can choose the wrong magnetic order, or give one to a crystal that really has none."], "caution": "The crystal's structure or ground state is in some doubt; see the notes after the results.", "values": {"filled_shells": {"Ag 4d": {"electrons_per_atom": 9.6, "centre_eV": -3.41, "lower_mark_eV": -4.3, "upper_mark_eV": -1.4}, "Br 4p": {"electrons_per_atom": 5.6, "centre_eV": -1.82, "lower_mark_eV": -3.4, "upper_mark_eV": -0.7}}, "shares_within_0.3_eV_of_the_valence_band_top_percent": {"Br 4p": 78, "Ag 4d": 19, "Ra 6d": 1, "the rest": 1}, "shares_within_0.3_eV_of_the_conduction_band_bottom_percent": {"Br 4p": 70, "Ag 4d": 27, "Ra 6d": 1, "the rest": 2}, "shares_of_the_highest_filled_state_percent": {"Br 4p": 78, "Ag 4d": 20, "Ra 6d": 1, "the rest": 1}, "shares_of_the_lowest_empty_state_percent": {"Br 4p": 69, "Ag 4d": 28, "Ra 6d": 1, "the rest": 2}, "other_spins_edge_below_the_valence_band_top_eV": 0.24, "other_spins_edge_above_the_conduction_band_bottom_eV": 3.69, "top_and_bottom_have_opposite_spins": true}, "structure": {"cell": {"a": 6.804, "b": 8.811, "c": 12.185, "beta": 123.11}, "sites": [["Ag", "2a", 0, 0, 0], ["Ra", "4e", 0.2961, 0.1133, 0.7381], ["Br", "4e", 0.1707, 0.0104, 0.2503], ["Br", "4e", 0.2203, 0.6825, 0.0471], ["Br", "4e", 0.3683, 0.1589, 0.0405]], "relaxed_in": "r²SCAN+rVV10", "starting_structure": "a guess, made by putting other elements into another crystal's structure, with its cell estimated from like compounds, by learned potentials and a fit to DFT's volumes"}, "ground_state": {"method": "r²SCAN+rVV10", "program": "our DFT code", "energy_above_hull_meV_per_atom": 13, "magnetic_order": "ferromagnetic", "kind_of_order_is_decided_in_this_method": false}, "notes_on_the_results": {"notes": ["The remaining notes are on the crystal's structure and ground state.", "The magnetic order is undecided, since the lowest states are too close to rank with confidence.", "The gap depends on the order: in r²SCAN+rVV10 and on the same k-points, another state, with opposed spins and no net moment, has a gap that is 0.10 eV wider."]}, "run_times": {"this_property": ["Our DFT code, r²SCAN+rVV10 single point with density of states, 2 runs (18 atoms, 60 k-points, 336-point k-mesh for the density of states, spin-polarised): 79 s to 3.6 min each on 16 vCPUs.", "Of these, the runs added for the analysis of the shells (methods run: r²SCAN+rVV10) used 21 vCPU-minutes.", "Of these, the runs added for the analysis of the band edges (methods run: r²SCAN+rVV10) used 58 vCPU-minutes.", "A calculation may also rest on runs that weren't added for it."]}}